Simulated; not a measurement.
{"material": "P4/mbm Ta₃B₂(100) on P-4m2 InGaAs₂(100) [zincblende (110)]", "family": "metals on semiconductors and insulators", "design": {"substrate": "InGaAs2", "film": "Ta3B2", "fit": 1}, "method": "One abrupt interface between two stoichiometric slabs in vacuum, at 0 K, with the film strained to the substrate. Indices are on the axes of each space group's standard setting. Each crystal was relaxed beforehand in r²SCAN+rVV10 in VASP. The learned potential PET-MAD ranked its faces and endings, and with D3 chose the arrangement, and but for magnetic metals and some other magnets set the film's thinning and inner displacements and each slab's far face, which DFT holds as they are. r²SCAN+rVV10 in our DFT code (PAW, 480 eV, dipole correction) relaxed up to 6 Å on each side of the interface, and the same atoms of each slab alone, for up to three pairs of endings. The values are those of the pair with the highest work of separation less the cost of its two cuts, which is the potential's less what the bare slabs gain in DFT. Band edges are those of the unstrained bulk crystals in HSE06, plus any spin–orbit shift from r²SCAN in VASP, lined up by the atoms' potentials in each slab's middle, and followed to the interface along any field there.", "check_against_measurements": {"summary": "The barriers were compared with published measurements on 249 pairs, whatever face was measured and with a pair's two barriers related by its measured gap, and were 0.45 eV off for electrons and 0.53 for holes (root mean square), with the largest misses on wide gaps. Their differences between two substrates under one metal beat predicting none, though for electrons only narrowly without the gaps of over 5 eV, but those between two metals on one substrate didn't: they were 0.44 eV off against 0.38, though 70% of those measured at 0.2 eV or more had the right sign. The works were compared with those of 62 pairs, mostly from liquid drops on ceramics or glass and then raised by 28% (the median by which the solid metals' calculated surface energies exceed their liquids' measured surface tensions), and were 0.76 J/m² too high on average, most of all on nitrides, SiC and diamond, and their differences were worse than predicting none (1.04 against 0.54 J/m²). The dipole is unchecked. Where two metals' barriers were calculated to differ by 0.65 eV or more, the measured difference was typically a third of that, so a ranking of metals is the calculation's, and may not hold in real contacts. The 25 electron barriers that were calculated at 0.6 eV or less, with 1.5 eV or more for holes, were 0.5 eV too low on average. About a fifth of the library was added after this comparison: most of its magnets, ordered alloys and semimetals, every crystal of over 24 atoms, and those with Pr, Nd or a noble gas. Eleven electron barriers with those metals, seven of them Cr's, were then 0.77 eV off, or 0.43 without Cr on BN, which was 2.2 eV too low. Three more were stopped unfinished.", "properties": {"electron barrier": {"bar": "missed, with an error in a change of substrate of 0.63 eV, against a bar of 0.40 and 1.31 for predicting no change", "least_change_taken_as_resolved": "0.65 eV"}, "hole barrier": {"bar": "missed, with an error in a change of substrate of 0.80 eV, against a bar of 0.40 and 1.71 for predicting no change", "least_change_taken_as_resolved": "0.8 eV"}}, "failed": {"a barrier's change between two metals on one substrate": "an error of 0.44 eV, against a bar of 0.40 and 0.38 for predicting no change", "work of separation": "an error in a change of 1.04 J/m², against a bar of 0.45 and 0.54 for predicting no change"}}, "known_limit": "Against measurements of liquid metals on crystals with a gap, this method's works of separation did worse than predicting no change. They are those of ideal, clean faces, and can be many times the measured ones, above all on diamond, SiC and nitrides.", "warnings": ["Under this face, InGaAs₂'s ordered cell has planes with unlike shares of In and Ga, where a random alloy's are alike. So its bare levels and the values belong to this ordering and ending, and needn't be the alloy's.", "InGaAs₂ is a small ordered cell, which stands for a crystal whose mixed atoms are usually disordered. Its gap and band edges may differ from a random one's by a few tenths of an eV.", "Nothing tests how far the two crystals would react in time, or whether this interface could be grown. Other faces, endings or oxygen contents can give very different values."], "caution": "Some of these results are doubtful; see the notes after them.", "substrate": {"formula": "InGaAs2", "space_group": "P-4m2", "lattice_lengths_A": [4.129, 4.129, 5.929], "face": "(100)", "cells_in_the_ending": 1, "outer_planes_before_relaxing": "GaAs, InAs at 2.1 Å", "on_the_relaxed_bare_face": "each element's outermost atom lies at a depth of 0.0 Å for As, 0.8 Å for Ga and 2.2 Å for In", "hse06_gap_eV": 0.56, "r2scan_rvv10_gap_without_spin_orbit_coupling_eV": 0.33, "spin_orbit_coupling_included": true, "bare_ionisation_energy_eV": 5.18, "bare_electron_affinity_eV": 4.62}, "film": {"formula": "Ta3B2", "space_group": "P4/mbm", "lattice_lengths_A": [6.169, 6.169, 3.28], "face": "(100)", "cells_in_the_ending": 1, "outer_planes_before_relaxing": "Ta, B at 0.4 Å, Ta at 1.1 Å, B at 1.8 Å", "on_the_relaxed_bare_face": "each element's outermost atom lies at a depth of 0.0 Å for Ta and 0.5 Å for B", "note": "The lattice lengths are the unstrained crystal's, and the bare levels the strained film's.", "bare_work_function_eV": 4.2}, "fit": "5 cells of Ta₃B₂(100) on 4 of InGaAs₂(100), with [010] along [001], in 97.9 Å² and 196 atoms; the film is strained by +0.7% and −3.9% in the plane and +0.6% along its normal", "values": {"electron_barrier_eV": -0.2, "hole_barrier_eV": 0.76, "work_of_separation_J_per_m2": 2.57, "shortest_distance_across_A": 2.11, "interface_dipole_eV": -0.21}, "standard_errors": {"electron_barrier_eV": 0.2, "hole_barrier_eV": 0.2, "interface_dipole_eV": 0.2}, "definitions": {"electron_barrier_eV": "The substrate's conduction edge less the Fermi level.", "hole_barrier_eV": "The Fermi level less the substrate's valence edge.", "work_of_separation_J_per_m2": "The energy to part the interface into two relaxed slabs, with the film still strained.", "shortest_distance_across_A": "The shortest distance between an atom of the substrate and one of the film.", "interface_dipole_eV": "How far joining raises the film's levels against the substrate's, from where a common vacuum level puts them.", "standard_errors": "Rough allowances for tied endings, a field in a slab, charge in r²SCAN's bands or a semimetal's gap on the k-mesh. They aren't statistical, and leave out the method's own error."}, "search": ["the learned potential PET-MAD, with D3's dispersion, relaxed 96 placings of 6 pairs of endings, and has a work of separation of 2.67 J/m² for this one", "InGaAs₂ ends, before relaxing and in one cell of its face, in GaAs, InAs at 2.1 Å", "Ta₃B₂ ends, before relaxing and in one cell of its face, in Ta, B at 0.4 Å, Ta at 1.1 Å, B at 1.8 Å", "InGaAs₂'s indices are on its ordered cell's axes, and its (100) is the (110) face of its parent zincblende"], "other_endings": ["in the same DFT with InGaAs₂ ending in InAs, GaAs at 2.1 Å, which ranks 0.11 J/m² behind: electron barrier −0.32 eV, hole barrier 0.88 eV, dipole +0.14 eV and work of separation 2.46 J/m², with a bare ionisation energy of 4.94 eV for InGaAs₂ and B–In nearest across (its joined cell's furthest atom, of In, moved 0.58 Å; less sure, for charge in r²SCAN's own bands and a negative barrier)", "in the same DFT with Ta₃B₂ ending in Ta, B at 0.7 Å, Ta at 1.1 Å, Ta at 2.0 Å, which ranks 0.16 J/m² behind: electron barrier −0.25 eV, hole barrier 0.81 eV, dipole −0.84 eV and work of separation 2.72 J/m², with a bare work function of 3.53 eV for Ta₃B₂ and B–As nearest across (its joined cell's furthest atom, of As, moved 1.61 Å; less sure, for charge in r²SCAN's own bands, a negative barrier and a rearranged joined cell)"], "bonding": "shortest distance across 2.11 Å (B–Ga, the film's atom first); contacts within 1.17 times their covalent radii and 0.7 Å of both atoms' shortest: B–Ga 4.1 per nm² at 2.11–2.30 Å, Ta–As 12.3 per nm² at 2.52–2.93 Å, Ta–Ga 8.2 per nm² at 2.66–2.89 Å", "structure": {"cell_A": [[0.0, 5.929, 0.0], [-16.515, 0.0, 0.0], [0.0, 0.0, 50.4]], "symbols": "In As Ga As In As Ga As In As Ga As In As Ga As In As Ga As In As Ga As In As Ga As In As Ga As In As Ga As In As Ga As In As Ga As In As Ga As In As Ga As In As Ga As In As Ga As In As Ga As In As Ga As In As Ga As In As Ga As In As Ga As In As Ga As In As Ga As In As Ga As In As Ga As Ta B Ta B Ta Ta B Ta B Ta Ta B Ta B Ta Ta B Ta B Ta Ta B Ta B Ta Ta B Ta B Ta Ta B Ta B Ta Ta B Ta B Ta Ta B Ta B Ta Ta B Ta B Ta Ta B Ta B Ta Ta B Ta B Ta Ta B Ta B Ta Ta B Ta B Ta Ta B Ta B Ta Ta B Ta B Ta Ta B Ta B Ta Ta B Ta B Ta Ta B Ta B Ta Ta B Ta B Ta", "substrate_atoms": 96, "positions_from_the_learned_potential_A": [[-12.39, 5.51, 8.12], [-10.33, 4.1, 7.48], [-10.32, 2.98, 9.68], [-12.39, 1.6, 9.72], [-12.38, 5.92, 11.82], [-10.32, 4.31, 11.79], [-10.32, 2.96, 13.87], [-12.39, 1.6, 13.87], [-12.39, 0.0, 15.93], [-10.32, 4.33, 15.93], [-10.32, 2.96, 17.99], [-12.39, 1.6, 17.99], [-12.39, 0.0, 20.06], [-10.32, 4.33, 20.06], [-10.32, 2.96, 22.12], [-12.39, 1.6, 22.12], [-12.39, 0.0, 24.19], [-10.32, 4.33, 24.19], [-10.35, 2.92, 26.23], [-12.37, 1.54, 26.34], [-12.31, 0.08, 28.55], [-10.39, 4.2, 28.42], [-10.05, 3.25, 30.74], [-12.81, 2.1, 30.34], [-8.26, 5.51, 8.12], [-6.2, 4.1, 7.48], [-6.19, 2.98, 9.68], [-8.26, 1.6, 9.72], [-8.26, 5.92, 11.82], [-6.19, 4.31, 11.79], [-6.19, 2.96, 13.87], [-8.26, 1.6, 13.87], [-8.26, 0.0, 15.93], [-6.19, 4.33, 15.93], [-6.19, 2.96, 17.99], [-8.26, 1.6, 17.99], [-8.26, 0.0, 20.06], [-6.19, 4.33, 20.06], [-6.19, 2.96, 22.12], [-8.26, 1.6, 22.12], [-8.26, 0.0, 24.19], [-6.19, 4.33, 24.19], [-6.16, 2.92, 26.23], [-8.26, 1.59, 26.25], [-8.26, 5.61, 28.04], [-6.13, 4.2, 28.42], [-6.43, 3.26, 30.74], [-8.25, 1.39, 30.01], [-4.13, 5.51, 8.12], [-2.07, 4.1, 7.48], [-2.06, 2.98, 9.68], [-4.13, 1.6, 9.72], [-4.13, 5.92, 11.82], [-2.06, 4.31, 11.79], [-2.06, 2.96, 13.87], [-4.13, 1.6, 13.87], [-4.13, 0.0, 15.93], [-2.06, 4.33, 15.93], [-2.06, 2.96, 17.99], [-4.13, 1.6, 17.99], [-4.13, 0.0, 20.06], [-2.06, 4.33, 20.06], [-2.06, 2.96, 22.12], [-4.13, 1.6, 22.12], [-4.13, 0.0, 24.19], [-2.06, 4.33, 24.19], [-2.11, 2.95, 26.19], [-4.15, 1.54, 26.34], [-4.21, 0.09, 28.55], [-2.07, 4.61, 28.02], [-1.8, 3.79, 30.23], [-3.69, 2.09, 30.34], [-0.01, 5.51, 8.12], [-14.46, 4.1, 7.48], [-14.45, 2.98, 9.68], [-16.51, 1.6, 9.72], [-16.51, 5.92, 11.82], [-14.45, 4.31, 11.79], [-14.45, 2.96, 13.87], [0.0, 1.6, 13.87], [0.0, 0.0, 15.93], [-14.45, 4.33, 15.93], [-14.45, 2.96, 17.99], [0.0, 1.6, 17.99], [0.0, 0.0, 20.06], [-14.45, 4.33, 20.06], [-14.45, 2.96, 22.12], [0.0, 1.6, 22.12], [0.0, 0.0, 24.19], [-14.45, 4.33, 24.19], [-14.4, 2.95, 26.19], [-16.51, 1.71, 26.19], [-0.01, 0.23, 28.27], [-14.45, 4.61, 28.01], [-14.7, 3.79, 30.23], [-16.51, 2.04, 30.28], [-9.91, 2.88, 42.92], [-8.25, 1.42, 42.43], [-8.25, 5.01, 42.14], [-8.25, 2.74, 41.24], [-9.9, 0.97, 40.82], [-9.9, 3.95, 40.0], [-8.25, 5.65, 39.54], [-8.25, 2.04, 38.86], [-8.25, 4.35, 38.22], [-9.9, 0.12, 37.78], [-9.9, 3.09, 36.88], [-8.25, 1.39, 36.45], [-8.25, 5.01, 35.79], [-8.25, 2.68, 35.11], [-9.9, 1.0, 34.68], [-9.88, 3.96, 33.84], [-8.25, 5.72, 33.36], [-8.25, 2.08, 32.61], [-8.25, 4.41, 32.14], [-9.9, 0.05, 31.66], [-13.21, 2.88, 42.92], [-11.56, 1.42, 42.43], [-11.56, 5.01, 42.14], [-11.56, 2.74, 41.24], [-13.21, 0.97, 40.82], [-13.21, 3.95, 40.0], [-11.55, 5.65, 39.54], [-11.55, 2.04, 38.86], [-11.55, 4.35, 38.22], [-13.21, 0.12, 37.78], [-13.21, 3.09, 36.88], [-11.55, 1.38, 36.44], [-11.55, 5.0, 35.8], [-11.54, 2.67, 35.12], [-13.2, 0.98, 34.66], [-13.18, 3.93, 33.84], [-11.53, 5.71, 33.42], [-11.55, 2.05, 32.61], [-11.51, 4.41, 32.24], [-13.16, 5.85, 31.73], [-16.51, 2.88, 42.92], [-14.86, 1.42, 42.43], [-14.86, 5.01, 42.14], [-14.86, 2.74, 41.24], [-16.51, 0.97, 40.82], [-16.51, 3.95, 40.0], [-14.86, 5.65, 39.54], [-14.86, 2.04, 38.86], [-14.86, 4.35, 38.22], [-16.51, 0.12, 37.78], [-16.51, 3.09, 36.88], [-14.86, 1.38, 36.43], [-14.86, 4.99, 35.78], [-14.85, 2.67, 35.09], [-16.51, 0.98, 34.64], [-16.51, 3.9, 33.83], [-14.85, 5.69, 33.4], [-14.83, 2.02, 32.46], [-14.85, 4.36, 32.27], [-16.51, 5.84, 31.73], [-3.3, 2.88, 42.92], [-1.65, 1.42, 42.43], [-1.65, 5.01, 42.14], [-1.65, 2.74, 41.24], [-3.3, 0.97, 40.82], [-3.3, 3.95, 40.0], [-1.65, 5.65, 39.54], [-1.65, 2.04, 38.86], [-1.65, 4.35, 38.22], [-3.3, 0.12, 37.78], [-3.3, 3.09, 36.88], [-1.64, 1.38, 36.43], [-1.64, 4.99, 35.78], [-1.65, 2.66, 35.09], [-3.3, 0.98, 34.66], [-3.32, 3.93, 33.84], [-1.65, 5.69, 33.41], [-1.67, 2.02, 32.46], [-1.65, 4.36, 32.27], [-3.33, 5.85, 31.73], [-6.6, 2.88, 42.92], [-4.95, 1.42, 42.43], [-4.95, 5.01, 42.14], [-4.95, 2.74, 41.24], [-6.6, 0.97, 40.82], [-6.6, 3.95, 40.0], [-4.95, 5.65, 39.54], [-4.95, 2.04, 38.86], [-4.95, 4.35, 38.22], [-6.6, 0.12, 37.78], [-6.6, 3.09, 36.88], [-4.95, 1.38, 36.44], [-4.96, 5.0, 35.8], [-4.96, 2.67, 35.12], [-6.61, 1.0, 34.68], [-6.62, 3.96, 33.84], [-4.97, 5.71, 33.42], [-4.95, 2.05, 32.62], [-4.99, 4.41, 32.23], [-6.6, 0.05, 31.66]], "relaxed_positions_A": [[-12.39, 5.51, 8.12], [-10.33, 4.1, 7.48], [-10.32, 2.98, 9.68], [-12.39, 1.6, 9.72], [-12.38, 5.92, 11.82], [-10.32, 4.31, 11.79], [-10.32, 2.96, 13.87], [-12.39, 1.6, 13.87], [-12.39, 0.0, 15.93], [-10.32, 4.33, 15.93], [-10.32, 2.96, 17.99], [-12.39, 1.6, 17.99], [-12.39, 0.0, 20.06], [-10.32, 4.33, 20.06], [-10.32, 2.96, 22.12], [-12.39, 1.6, 22.12], [-12.39, 0.0, 24.19], [-10.32, 4.33, 24.19], [-10.35, 2.94, 26.28], [-12.36, 1.54, 26.32], [-12.3, 0.09, 28.54], [-10.37, 4.22, 28.48], [-10.04, 3.27, 30.84], [-12.82, 2.06, 30.31], [-8.26, 5.51, 8.12], [-6.2, 4.1, 7.48], [-6.19, 2.98, 9.68], [-8.26, 1.6, 9.72], [-8.26, 5.92, 11.82], [-6.19, 4.31, 11.79], [-6.19, 2.96, 13.87], [-8.26, 1.6, 13.87], [-8.26, 0.0, 15.93], [-6.19, 4.33, 15.93], [-6.19, 2.96, 17.99], [-8.26, 1.6, 17.99], [-8.26, 0.0, 20.06], [-6.19, 4.33, 20.06], [-6.19, 2.96, 22.12], [-8.26, 1.6, 22.12], [-8.26, 0.0, 24.19], [-6.19, 4.33, 24.19], [-6.17, 2.94, 26.28], [-8.26, 1.6, 26.24], [-8.26, 5.65, 28.04], [-6.14, 4.22, 28.48], [-6.47, 3.27, 30.84], [-8.25, 1.44, 29.98], [-4.13, 5.51, 8.12], [-2.07, 4.1, 7.48], [-2.06, 2.98, 9.68], [-4.13, 1.6, 9.72], [-4.13, 5.92, 11.82], [-2.06, 4.31, 11.79], [-2.06, 2.96, 13.87], [-4.13, 1.6, 13.87], [-4.13, 0.0, 15.93], [-2.06, 4.33, 15.93], [-2.06, 2.96, 17.99], [-4.13, 1.6, 17.99], [-4.13, 0.0, 20.06], [-2.06, 4.33, 20.06], [-2.06, 2.96, 22.12], [-4.13, 1.6, 22.12], [-4.13, 0.0, 24.19], [-2.06, 4.33, 24.19], [-2.14, 2.96, 26.21], [-4.16, 1.54, 26.32], [-4.21, 0.09, 28.54], [-2.1, 4.53, 28.07], [-1.38, 3.88, 30.26], [-3.69, 2.06, 30.31], [-0.01, 5.51, 8.12], [-14.46, 4.1, 7.48], [-14.45, 2.98, 9.68], [-16.51, 1.6, 9.72], [-16.51, 5.92, 11.82], [-14.45, 4.31, 11.79], [-14.45, 2.96, 13.87], [0.0, 1.6, 13.87], [0.0, 0.0, 15.93], [-14.45, 4.33, 15.93], [-14.45, 2.96, 17.99], [0.0, 1.6, 17.99], [0.0, 0.0, 20.06], [-14.45, 4.33, 20.06], [-14.45, 2.96, 22.12], [0.0, 1.6, 22.12], [0.0, 0.0, 24.19], [-14.45, 4.33, 24.19], [-14.38, 2.96, 26.21], [-16.51, 1.75, 26.14], [0.0, 0.13, 28.12], [-14.41, 4.53, 28.07], [-15.13, 3.88, 30.26], [-16.51, 1.83, 30.23], [-9.91, 2.88, 42.96], [-8.26, 1.42, 42.47], [-8.26, 5.0, 42.18], [-8.26, 2.74, 41.28], [-9.91, 0.97, 40.86], [-9.91, 3.95, 40.04], [-8.25, 5.64, 39.58], [-8.25, 2.04, 38.9], [-8.25, 4.34, 38.26], [-9.91, 0.12, 37.82], [-9.91, 3.08, 36.92], [-8.25, 1.39, 36.48], [-8.25, 5.01, 35.83], [-8.25, 2.68, 35.15], [-9.9, 1.0, 34.71], [-9.88, 3.95, 33.85], [-8.25, 5.7, 33.41], [-8.25, 2.08, 32.66], [-8.25, 4.45, 32.11], [-9.88, 0.1, 31.68], [-13.21, 2.88, 42.96], [-11.56, 1.42, 42.47], [-11.56, 5.0, 42.18], [-11.56, 2.74, 41.28], [-13.21, 0.97, 40.86], [-13.21, 3.95, 40.04], [-11.56, 5.64, 39.58], [-11.56, 2.04, 38.9], [-11.56, 4.34, 38.26], [-13.21, 0.12, 37.82], [-13.21, 3.08, 36.92], [-11.56, 1.39, 36.47], [-11.55, 5.0, 35.84], [-11.54, 2.67, 35.16], [-13.2, 0.98, 34.68], [-13.18, 3.91, 33.87], [-11.53, 5.69, 33.46], [-11.56, 2.04, 32.64], [-11.49, 4.42, 32.22], [-13.15, 5.82, 31.75], [-16.51, 2.88, 42.96], [-14.86, 1.42, 42.47], [-14.86, 5.0, 42.18], [-14.86, 2.74, 41.28], [-16.51, 0.97, 40.86], [-16.51, 3.95, 40.04], [-14.86, 5.64, 39.58], [-14.86, 2.04, 38.9], [-14.86, 4.34, 38.26], [-16.51, 0.12, 37.82], [-16.51, 3.08, 36.92], [-14.86, 1.38, 36.45], [-14.86, 4.99, 35.82], [-14.85, 2.66, 35.15], [-16.51, 0.99, 34.66], [-16.51, 3.87, 33.87], [-14.85, 5.67, 33.43], [-14.83, 2.0, 32.44], [-14.81, 4.34, 32.29], [-16.51, 5.75, 31.76], [-3.3, 2.88, 42.96], [-1.65, 1.42, 42.47], [-1.65, 5.0, 42.18], [-1.65, 2.74, 41.28], [-3.3, 0.97, 40.86], [-3.3, 3.95, 40.04], [-1.65, 5.64, 39.58], [-1.65, 2.04, 38.9], [-1.65, 4.34, 38.26], [-3.3, 0.12, 37.82], [-3.3, 3.08, 36.92], [-1.65, 1.38, 36.45], [-1.65, 4.99, 35.82], [-1.66, 2.66, 35.15], [-3.31, 0.98, 34.68], [-3.33, 3.91, 33.87], [-1.66, 5.67, 33.43], [-1.68, 2.0, 32.44], [-1.7, 4.34, 32.29], [-3.36, 5.82, 31.75], [-6.6, 2.88, 42.96], [-4.95, 1.42, 42.47], [-4.95, 5.0, 42.18], [-4.95, 2.74, 41.28], [-6.6, 0.97, 40.86], [-6.6, 3.95, 40.04], [-4.95, 5.64, 39.58], [-4.95, 2.04, 38.9], [-4.95, 4.34, 38.26], [-6.6, 0.12, 37.82], [-6.6, 3.08, 36.92], [-4.95, 1.39, 36.47], [-4.96, 5.0, 35.84], [-4.97, 2.67, 35.16], [-6.61, 1.0, 34.71], [-6.63, 3.95, 33.85], [-4.98, 5.69, 33.46], [-4.95, 2.04, 32.64], [-5.02, 4.42, 32.22], [-6.62, 0.1, 31.68]], "largest_force_eV_per_A": 0.013}, "notes_on_the_results": {"warnings": ["The Fermi level has reached r²SCAN's own conduction band, whose carriers hold it back, so the barriers are less sure. The edges are read just behind the relaxed atoms.", "A negative barrier's size isn't reliable, since the edges were corrected after the charge had settled, and the k-mesh misses the band's extremum. It means that there is little or no barrier, and that the other is about the gap."]}, "run_times": ["structure search with the learned potential PET-MAD and D3 (196 atoms): 1,015 s on 16 vCPUs (AMD EPYC).", "r²SCAN+rVV10 potentials and edges of a bulk crystal in our DFT code (4 atoms): 6 s on 16 vCPUs (AMD EPYC).", "HSE06 band edges of a bulk crystal in our DFT code (4 atoms): 7 s on 16 vCPUs (AMD EPYC).", "r²SCAN+rVV10 relaxation of a slab in our DFT code, 7 runs (96 to 196 atoms): 115 to 3,498 s each on 16 vCPUs (Intel Xeon).", "r²SCAN+rVV10 single point of a slab in our DFT code, 3 runs (196 atoms): 234 to 332 s each on 60 vCPUs (AMD EPYC, Intel Xeon).", "r²SCAN+rVV10 single point of a slab in our DFT code, 4 runs (96 to 100 atoms): 71 to 289 s each on 16 vCPUs (Intel Xeon)."]}